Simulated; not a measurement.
{"formula": "Fr2UAt6", "space_group": "Fm-3m", "property": "a calculation that gave no result", "of": {"calculation": "relaxation and ground state"}, "method": {"name": "r²SCAN+rVV10", "program": "dft"}, "structure": {"cell": {"a": 12.584}, "sites": [["Fr", "8c", 0.25, 0.25, 0.25], ["U", "4a", 0, 0, 0], ["At", "24e", 0.25, 0, 0]], "relaxed_in": null, "starting_structure": "a guess, made by putting other elements into another crystal's structure, with its cell estimated from like compounds, by learned potentials and a fit to DFT's volumes"}, "notes_on_the_results": {"notes": ["The electrons settled in another state when the bands were calculated."]}, "run_times": {"relaxation_and_ground_state": ["r²SCAN+rVV10 single point, 4 runs (9 atoms): from 13 s (5×5×5 k-mesh, light settings) to 32 s (128 k-points, spin-polarised, light settings) on 4 vCPUs (AMD EPYC), summing to 1.7 min.", "r²SCAN+rVV10 single point, 6 runs (spin-polarised): from 32 s (18 atoms, 64 k-points, light settings) to 3.5 min (9 atoms, 6×6×6 k-mesh) on 16 vCPUs, summing to 9.9 min.", "r²SCAN+rVV10 relaxation, 6 runs (spin-polarised): from 32 s (9 atoms, 6×6×6 k-mesh, 2 steps) to 9.4 min (18 atoms, 108 k-points, 6 steps) on 16 vCPUs, summing to 36 min.", "r²SCAN+rVV10 single point with band energies, 2 runs (18 atoms, 108 k-points, bands at 40 k-points, spin-polarised): 3.5 to 4.2 min each on 32 vCPUs (AMD EPYC).", "r²SCAN+rVV10 single point with band energies, 3 runs (18 atoms, 108 k-points, bands at 40 k-points, spin-polarised): 2.1 to 4.8 min each on 16 vCPUs, summing to 11 min.", "Together these used 19 vCPU-hours."]}}